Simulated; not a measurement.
{"formula": "Tl2Ac2Ti3O10", "space_group": "I4/mmm", "property": "orbital make-up of the electronic states", "method": {"name": "r²SCAN+rVV10, with Löwdin's projections of the states", "program": "our DFT code", "known_error": "In our tests on 61 crystals, our DFT code and VASP agreed within 0.05 eV on a centre and 1 point on a share nine times in ten, but another choice of orbitals often changes a share by 10 to 60% of itself, and typically moves a centre by 0.1 eV, or by 0.3 for an early metal's d and 0.7 for a metal's p."}, "notes": ["Our DFT code projects the states on free atoms' orbitals, made orthogonal by Löwdin's method, and our own script averages over energy, so counts and shares are approximate.", "A shell's centre is the mean energy of the middle 80% of its filled states, over all its element's atoms, and its marks are the means around their 10% and 90% points. Its count includes its share of the bonds, so a formally empty shell has one too.", "What a shell has below the lowest energy that is counted, as in the 2s bands of N, O and F, is left out, so its count can be short.", "Energies are from the valence-band top, and states are counted down to −12 eV, or −17 for Tl 6s. A shell may have gaps between its marks, so its centre is a mean and needn't be a level. Weight in a distant band can pull a mark far out, and the centre too.", "The shares of the highest filled and the lowest empty state are means over any states that are degenerate with them. Those within 0.3 eV can differ, since a flatter band nearby can outweigh that state.", "The rest of the states lies in shells that aren't named, such as most elements' outer s, or in no orbital, as between the atoms. Most metals' empty p shells aren't projected on, so their neighbours' counts and shares take in part of that weight.", "The d shell of Ac is wide enough to take in part of the neighbours' states, so its weight in the filled states can be too high.", "The f shell of Ac is empty in the free atom, so its count is mixed in from other states, and its weight in the filled states depends much on the projection.", "These states are calculated without spin–orbit coupling, which would split Tl 6p.", "The remaining notes are on the crystal's structure and ground state.", "The gap in r²SCAN+rVV10 is typically 20 to 30% too narrow, by our tests."], "structure": {"cell": {"a": 3.897, "c": 31.26}, "sites": [["Tl", "4e", 0, 0, 0.2906], ["Ac", "4e", 0, 0, 0.4308], ["Ti", "2a", 0, 0, 0], ["Ti", "4e", 0, 0, 0.1373], ["O", "4c", 0, 0.5, 0], ["O", "4e", 0, 0, 0.0617], ["O", "4e", 0, 0, 0.193], ["O", "8g", 0, 0.5, 0.1247]], "relaxed_in": "r²SCAN+rVV10", "starting_structure": "a guess, made by putting other elements into another crystal's structure, and relaxing or resizing it with learned potentials"}, "values": {"filled_shells": {"Tl 6s": {"electrons_per_atom": 1.8, "centre_eV": -3.27, "lower_mark_eV": -5.6, "upper_mark_eV": -0.5}, "Tl 6p": {"electrons_per_atom": 0.6, "centre_eV": -3.4, "lower_mark_eV": -5.5, "upper_mark_eV": -1.4}, "Ac 6d": {"electrons_per_atom": 1.0, "centre_eV": -3.26, "lower_mark_eV": -4.7, "upper_mark_eV": -1.5}, "Ac 5f": {"electrons_per_atom": 0.4, "centre_eV": -2.71, "lower_mark_eV": -4.7, "upper_mark_eV": -1.2}, "Ti 3d": {"electrons_per_atom": 2.0, "centre_eV": -3.48, "lower_mark_eV": -4.8, "upper_mark_eV": -1.7}, "O 2p": {"electrons_per_atom": 4.8, "centre_eV": -2.56, "lower_mark_eV": -4.5, "upper_mark_eV": -1.0}}, "shares_within_0.3_eV_of_the_valence_band_top_percent": {"O 2p": 61, "Tl 6s": 29, "Ti 3d": 6, "Tl 6p": 2, "the rest": 2}, "shares_within_0.3_eV_of_the_conduction_band_bottom_percent": {"Ti 3d": 93, "O 2p": 3, "Ac 6d": 2, "Ac 5f": 1}, "shares_of_the_highest_filled_state_percent": {"O 2p": 60, "Tl 6s": 30, "Ti 3d": 6, "Tl 6p": 1, "the rest": 1}, "shares_of_the_lowest_empty_state_percent": {"Ti 3d": 96, "Ac 6d": 2, "Ac 5f": 1}}, "ground_state": {"method": "r²SCAN+rVV10", "program": "our DFT code", "energy_above_hull_meV_per_atom": 0, "magnetic_order": "none"}, "run_times": {"this_property": ["Our DFT code, r²SCAN+rVV10 single point with density of states (17 atoms, 7×7×7 k-mesh, 14×14×14 k-mesh for the density of states): 2.0 min on 16 vCPUs (Intel Xeon)."]}}